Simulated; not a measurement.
{"property": "how strain changes a point defect's energies", "host": "zinc-blende GaP", "formula": "GaP", "defect": "Cd on a site of Ga paired with Cd on a site of Ga", "symbol": "Cd_Ga–Cd_Ga", "method": "Plane-wave PAW DFT, in a supercell of 256 sites with one k-point away from Γ, Gaussian smearing of 0.01 eV and no symmetry, at 0 K and without vibrations, dispersion or spin–orbit coupling. Each charge starts from its own lowest site, structure and spin, which a search of many sites, rebonded shapes and random moves had found in r²SCAN and HSE06, without strain and with an older build. HSE06 relaxed the atoms to 0.005 eV/Å without strain, and to 0.01 at each strain of the series. DD-r²SCAN and r²SCAN each moved the atoms again, without strain. Each method has its own lattice and elastic constants, and its cutoff's middle is 390 eV in HSE06, 450 eV in DD-r²SCAN and 450 eV in r²SCAN. DD-r²SCAN is a dielectric-dependent global hybrid on r²SCAN, whose 10.7% of exact exchange is the inverse of r²SCAN's optical permittivity. G₀W₀ gives only the slope of the host's gap, on r²SCAN's orbitals and lattice and among 6×6×6 k-points. Each relaxed cell was searched for lower electronic states, with an open shell's net spin held. A strained one starts from the unstrained structure and magnetic order, so another form may come lower under strain. Dipoles come from the stress less the perfect supercell's, averaged over the defect's own symmetry. Charged formation energies have Kumagai and Oba's correction, with r²SCAN's static permittivity and its slope in the strain. Their dipoles take the band edge's own slope, in place of the program's estimated offset.", "known_error": "Against measurements, and as a share of their mean size, HSE06 missed the volumes of 12 dopants in Si, Ge, GaAs and diamond by 20% on average, the pressure shifts of 16 levels in Si, Ge, GaAs and InP by 19%, and the traceless dipoles of 6 defects in Si and diamond by 26%, with every clear sign right. Most of those levels' shifts are largely the band's own. No other host was checked, and so no oxide or nitride.", "definitions": "Strain and stress are positive in tension. The conventional cell's a lies along x and its b in the plane of x and y, and tensors are listed as xx, yy, zz, yz, xz and xy. The elastic dipole is minus the formation energy's slope in the strain, with the atoms' chemical potentials fixed. The relaxation volume is that energy's slope in the pressure, where 1 Å³ is 6.24 meV/GPa. It's the crystal's change of volume at a fixed number of sites. An atom's listed neighbours are only its nearest, and may leave out bonds that are over about a tenth longer. A charged defect's values depend on where its electrons go, and have the Fermi level tied to the valence band's top unless they name the conduction band. Where a strain splits either edge, dipoles and slopes take its mean, while the series takes the highest valence state and the lowest conduction one. Under biaxial strain the crystal is a film on the named plane with a free face, and under uniaxial stress a bar along the named direction with free sides, both by linear elasticity. Slopes are for the printed orientation under each equivalent plane or direction. The series takes at each sign the one that lowers the energy most, as if the defect could turn. Each charge is oriented and turned by itself, so the difference of two charges' printed slopes needn't be a level's.", "notes": ["At the charge -2: In the search this pair lay above its separated parts at every Fermi level, so it isn't bound, and would last only while they can't move."], "host_crystal": {"space_group": "F-43m", "a_b_c_Å": {"HSE06": [5.465, 5.465, 5.465], "DD-r²SCAN": [5.444, 5.444, 5.444], "r²SCAN": [5.452, 5.452, 5.452]}, "volume_per_atom_Å3": {"HSE06": 20.4, "DD-r²SCAN": 20.17, "r²SCAN": 20.26}, "bulk_modulus_GPa": {"HSE06": 88, "DD-r²SCAN": 91, "r²SCAN": 88}, "elastic_constants_in_HSE06_GPa": {"C11": 142, "C12": 61, "C44": 72}, "band_gap_eV": {"HSE06": 2.27, "DD-r²SCAN": 2.35, "r²SCAN": 1.85}, "gap_under_pressure_meV_per_GPa": {"HSE06": -20.1, "DD-r²SCAN": -17.8, "r²SCAN": -19.1, "G₀W₀": -13.3}, "dipole_to_add_per_unit_charge_for_the_conduction_band_in_HSE06_eV": [-1.8, -1.8, -1.8, 0.0, 0.0, 0.0]}, "states": [{"charge": -1, "net_spin_μB": 1, "structure_in_HSE06": {"point_group_within_0.04_Å": "mm2", "in_words": "One Cd has 4 P at 2.49 to 2.53 Å, and lies on a site of Ga, which in the perfect crystal has 4 neighbours at a mean 2.37 Å. A second has the same distances. The largest moments, in μB, are 0.31 on P, 0.10 on P and 0.10 on P.", "nearest_atoms_Å": ["Cd -1.35 0.00 -1.35", "Cd 1.35 0.00 1.35", "P -2.81 1.40 0.10", "P -0.10 1.40 2.81", "P 0.10 1.40 -2.81", "P 2.81 1.40 -0.10", "P 2.78 -1.53 2.78", "P -2.78 -1.53 -2.78", "P 0.00 -1.66 0.00"]}, "Bader_charges_and_volumes_in_HSE06": "Cd +0.59 e and 20.5 Å³; Cd +0.59 e and 20.5 Å³; the perfect host's Ga +0.97 e and 14.6 Å³; the perfect host's P -0.97 e and 26.2 Å³", "elastic_dipole_eV": {"HSE06": [8.4, 12.2, 8.4, 0.0, -4.3, 0.0], "DD-r²SCAN": [8.8, 12.6, 8.8, 0.0, -4.4, 0.0], "r²SCAN": [8.4, 12.0, 8.4, 0.0, -4.2, 0.0]}, "relaxation_volume_Å3": {"HSE06": 17.7, "DD-r²SCAN": 17.7, "r²SCAN": 17.5}, "relaxation_volume_with_the_Fermi_level_at_the_conduction_band_Å3": {"HSE06": 20.9, "DD-r²SCAN": 20.6, "r²SCAN": 20.6}, "slopes_of_the_formation_energy": {"meV_per_%_of_biaxial_strain": {"(0 0 1), (1 0 0)": {"HSE06": -134, "DD-r²SCAN": -139, "r²SCAN": -132}, "(0 1 0)": {"HSE06": -64, "DD-r²SCAN": -67, "r²SCAN": -67}}, "meV_per_%_of_strain_under_uniaxial_stress": {"[1 1 0], [1 -1 0], [0 1 1], [0 1 -1]": {"HSE06": -66, "DD-r²SCAN": -68, "r²SCAN": -65}, "[1 0 -1]": {"HSE06": -75, "DD-r²SCAN": -78, "r²SCAN": -75}, "[1 0 1]": {"HSE06": 13, "DD-r²SCAN": 12, "r²SCAN": 10}}}}, {"charge": -2, "net_spin_μB": 0, "structure_in_HSE06": {"point_group_within_0.04_Å": "mm2", "in_words": "One Cd has 4 P at 2.47 to 2.51 Å, and lies on a site of Ga, which in the perfect crystal has 4 neighbours at a mean 2.37 Å. A second has the same distances.", "nearest_atoms_Å": ["Cd 1.38 0.00 1.38", "Cd -1.38 0.00 -1.38", "P 0.00 -1.53 0.00", "P 2.80 1.46 -0.08", "P -2.80 1.46 0.08", "P 2.82 -1.44 2.82", "P -0.08 1.46 2.80", "P -2.82 -1.44 -2.82", "P 0.08 1.46 -2.80"]}, "Bader_charges_and_volumes_in_HSE06": "Cd +0.59 e and 20.2 Å³; Cd +0.59 e and 20.2 Å³", "elastic_dipole_eV": {"HSE06": [9.8, 10.7, 9.8, 0.0, -0.3, 0.0], "DD-r²SCAN": [10.2, 11.2, 10.2, 0.0, -0.4, 0.0], "r²SCAN": [9.7, 10.7, 9.7, 0.0, -0.4, 0.0]}, "relaxation_volume_Å3": {"HSE06": 18.5, "DD-r²SCAN": 18.6, "r²SCAN": 18.4}, "relaxation_volume_with_the_Fermi_level_at_the_conduction_band_Å3": {"HSE06": 25.0, "DD-r²SCAN": 24.3, "r²SCAN": 24.5}, "slopes_of_the_formation_energy": {"meV_per_%_of_biaxial_strain": {"(0 0 1), (1 0 0)": {"HSE06": -121, "DD-r²SCAN": -127, "r²SCAN": -121}, "(0 1 0)": {"HSE06": -105, "DD-r²SCAN": -109, "r²SCAN": -104}}, "meV_per_%_of_strain_under_uniaxial_stress": {"[1 1 0], [1 -1 0], [0 1 1], [0 1 -1]": {"HSE06": -59, "DD-r²SCAN": -62, "r²SCAN": -60}, "[1 0 -1]": {"HSE06": -55, "DD-r²SCAN": -57, "r²SCAN": -55}, "[1 0 1]": {"HSE06": -48, "DD-r²SCAN": -49, "r²SCAN": -47}}}}], "levels": [{"transition": "(-1/-2)", "above_the_valence_band_eV": {"HSE06": 0.6, "DD-r²SCAN": 0.66, "r²SCAN": 0.48}, "growth_of_its_distance_from_the_valence_band_meV_per_GPa": {"HSE06": 5, "DD-r²SCAN": 6, "r²SCAN": 5}, "growth_of_its_distance_from_the_conduction_band_meV_per_GPa": {"HSE06": -25, "DD-r²SCAN": -23, "r²SCAN": -24}}], "agreement_of_the_methods": "Each of the defect's volumes and slopes has 3 methods. Of the 16 that aren't close to zero, they agree on every sign, and their range is a median 4% of the largest size. They agree on the order of the charges' volumes.", "series_in_HSE06": {"hydrostatic_pressure": {"volume_change_%": [-1.5, 0.0, 1.5], "pressure_GPa": [1.36, 0.0, -1.27], "band_gap_eV": [2.246, 2.271, 2.295], "charge_-1": {"change_in_formation_energy_meV": [148, 0, -146], "mean_distance_from_Cd_to_its_4_nearest_P_Å": [2.496, 2.509, 2.522]}, "charge_-2": {"change_in_formation_energy_meV": [155, 0, -153], "mean_distance_from_Cd_to_its_4_nearest_P_Å": [2.485, 2.497, 2.51]}, "(-1/-2)_above_the_valence_band_eV": [0.61, 0.603, 0.596]}, "biaxial_strain_on_(0 0 1)_unless_another_is_named": {"strain_%": [-2.0, -1.0, 0.0, 1.0, 2.0], "stress_GPa": [-3.21, -1.55, 0.0, 1.46, 2.82], "volume_change_per_unit_strain": 1.14, "band_gap_eV": [2.046, 2.16, 2.271, 2.114, 1.959], "rise_of_the_valence_top_beyond_its_mean_slope_meV": [81, 38, 0, 71, 139], "what_spin–orbit_coupling_would_add_to_that_rise_meV": [0, 0, 0, -18, -24], "charge_-1": {"plane": ["(0 1 0)", "(0 1 0)", null, "(0 0 1)", "(0 0 1)"], "change_in_formation_energy_meV": [25, 20, 0, -212, -429], "mean_distance_from_Cd_to_its_4_nearest_P_Å": [2.492, 2.5, 2.509, 2.519, 2.53]}, "charge_-2": {"plane": ["(0 1 0)", "(0 1 0)", null, "(0 0 1)", "(0 0 1)"], "change_in_formation_energy_meV": [37, 26, 0, -267, -531], "mean_distance_from_Cd_to_its_4_nearest_P_Å": [2.481, 2.489, 2.497, 2.508, 2.518]}, "(-1/-2)_above_the_valence_band_eV": [0.615, 0.609, 0.603, 0.548, 0.501]}, "uniaxial_stress_along_[1 1 0]_unless_another_is_named": {"strain_%": [-1.0, 0.0, 1.0], "stress_GPa": [-1.5, 0.0, 1.44], "volume_change_per_unit_strain": 0.56, "band_gap_eV": [2.175, 2.271, 2.183], "rise_of_the_valence_top_beyond_its_mean_slope_meV": [60, 0, 34], "what_spin–orbit_coupling_would_add_to_that_rise_meV": [-17, 0, -6], "charge_-1": {"direction": ["[1 0 1]", null, "[1 0 -1]"], "change_in_formation_energy_meV": [-78, 0, -110], "mean_distance_from_Cd_to_its_4_nearest_P_Å": [2.505, 2.509, 2.514]}, "charge_-2": {"direction": ["[1 0 1]", null, "[1 1 0]"], "change_in_formation_energy_meV": [-74, 0, -129], "mean_distance_from_Cd_to_its_4_nearest_P_Å": [2.494, 2.497, 2.502]}, "(-1/-2)_above_the_valence_band_eV": [0.607, 0.603, 0.584]}}, "run_times": ["HSE06 relaxation and search for lower states of the perfect supercell, in the DFT code (256 atoms): 56 s on one H200.", "HSE06 relaxation and search for lower states, in the DFT code, 2 runs (256 atoms): 59 to 71 s each on one H100.", "HSE06 relaxations and searches for lower states under strain of the perfect supercell, in the DFT code, 5 runs (256 atoms): 92 to 179 s each on one H200.", "HSE06 relaxations and searches for lower states under strain of the perfect supercell, in the DFT code (256 atoms): 179 s on one H100.", "HSE06 relaxations and searches for lower states under strain, in the DFT code, 2 runs (256 atoms): 441 to 450 s each on one H100.", "DD-r²SCAN relaxation and search for lower states of the perfect supercell, in the DFT code (256 atoms): 72 s on one H100.", "DD-r²SCAN relaxation and search for lower states, in the DFT code, 2 runs (256 atoms): 77 to 96 s each on one H100.", "r²SCAN relaxation and search for lower states of the perfect supercell, in the DFT code (256 atoms): 176 s on 32 vCPUs (AMD EPYC).", "r²SCAN relaxation and search for lower states, in the DFT code, 2 runs (256 atoms): 257 to 474 s each on 32 vCPUs (AMD EPYC 9755)."]}